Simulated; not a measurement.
{"formula": "TaS4", "space_group": "C2/c", "property": "Bader charges", "method": {"name": "r²SCAN+rVV10, with Bader's analysis of the density", "program": "our DFT code", "known_error": "In our tests on over 100 crystals, our DFT code's and VASP's mean charges of an element differed by 0.01 e in the median, and by about 0.3 e at most, in perchlorates, where our DFT code's match a calculation with all the electrons."}, "notes": ["A Bader charge is not an oxidation state: in a salt it's usually smaller, and in an alloy it also counts how the atoms share the space.", "Our own script averages the atoms' charges, and gives any maximum of the density on a bond between two like atoms of a non-metal or metalloid to those atoms.", "The values leave out spin–orbit coupling."], "caution": "The crystal's structure or ground state is in some doubt; see the notes after the results.", "values": {"mean_charges_e": {"Ta": 1.83, "S": -0.46}, "mean_basin_volumes_Å3": {"Ta": 12.2, "S": 24.9}}, "structure": {"cell": {"a": 13.272, "b": 10.454, "c": 7.01, "beta": 113.35}, "sites": [["Ta", "8f", 0.1327, 0.2486, 0.3824], ["S", "8f", 0.0095, 0.3474, 0.0191], ["S", "8f", 0.0292, 0.1504, 0.037], ["S", "8f", 0.2279, 0.1907, 0.7578], ["S", "8f", 0.2476, 0.0594, 0.5538]], "relaxed_in": "r²SCAN+rVV10", "starting_structure": "a guess, made by putting other elements into another crystal's structure, and relaxing or resizing it with learned potentials"}, "ground_state": {"method": "r²SCAN+rVV10", "program": "our DFT code", "energy_above_hull_meV_per_atom": 67, "magnetic_order": "none"}, "notes_on_the_results": {"notes": ["The remaining notes are on the crystal's structure and ground state.", "Learned potentials relaxed some other structures of this formula and put them higher, and DFT didn't calculate them, so one may still be lower.", "At its size, the gap in r²SCAN+rVV10 is typically 20 to 40% too narrow, by our tests, and can be under half the real one."]}, "run_times": {"this_property": ["Our DFT code, r²SCAN+rVV10 single point with Bader charges (20 atoms, 96 k-points): 20 s on 16 vCPUs (AMD EPYC)."]}}